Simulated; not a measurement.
{"subject": "Diffusion of Cl along the coincidence interface of Cu(111) with β-Si3N4(0001)", "series": ["Solutes and the host's own atoms diffusing along the coincidence interface of Cu(111) with β-Si3N4(0001), in which the moving element changes", "Diffusion of Cl along interfaces of Cu (fcc), in which the liner or cap changes"], "method": "Plane-wave PAW r²SCAN, at a cutoff of 510 eV, with no spin–orbit coupling, zero-point energy, tunnelling or entropy. The periodic cell has 116 sites and one defect, 7.6 Å from its images. Its size is fixed, as are the atoms at its second interface, 14.0 Å away through the Cu and 11.9 Å on the other side. The perfect crystal's cell has 108 sites, and meshes that are about as dense. A learned potential proposed the defect's forms and the hops between them, some of several atoms at once, from 4.5 Å into the Cu, where heights are negative, to 1.0 Å beyond the interface. The guest wasn't tried on the sites of the Si3N4 or inside that, where it may lie lower. An optimiser of ours then relaxed on r²SCAN's forces the forms that might be lowest, and the forms and saddles of the lowest routes, aiming at 0.03 eV/Å, on 6 k-points and with a Gaussian smearing of 0.25 eV. Those runs had no spin. It passed by those of the host's hops that the potential, corrected by the case's DFT results, put about 0.3 eV or more under their route's top. For some lesser hop it found only a path that stays under the route's top, and no saddle. Hops in which atoms pass from site to site in a ring round the cell were left out. Each relaxed hop was traced from end to end, in steps that move no atom by more than about 1 Å, so a short one may have no points but its ends and its top. No frequencies were calculated. Each energy is a single point on 42 k-points, with a search for lower electronic states, extrapolated from a smearing of 0.15 eV. There the program solves a few k-points and interpolates to the rest, and the search's trials take a coarser mesh. The other methods are such single points on r²SCAN's deciding structures, on 42 k-points, scaled to their own volume of Cu: PBEsol (480 eV, lengths × 0.9964) and RPBE (480 eV, lengths × 1.0269). Lengths, charges and moments are r²SCAN's. A route is a chain of hops that carries Cl on without end, at least partly along the named direction, and its migration barrier is its highest point over that defect's lowest form. A guest and its vacancy or extra atom travel together, within about half the cell's width, so routes on which they part are left out. Each activation energy counts from the lowest state in its own cell, so where the interface binds the mover it can have a higher one than the crystal and still carry more. An activation energy adds the cost of forming that defect from the lowest state of Cl in the same cell, with the host's atoms taken from or given to the perfect crystal.", "known_errors": "In random cases without a gap, a second search, twice as hard and on another potential, changed the easiest direction's value by 0.03 eV on average (2% of the mean value), and by over 0.1 eV in 4 of 32, and the other direction's by 0.02 eV on average (1% of the mean value), and by over 0.1 eV in 3 of 32. In tests, mostly of metals' grain boundaries, a new search in a cell of about twice the area changed the easiest direction's value by 0.15 eV on average (8% of the mean value), and by over 0.1 eV in 7 of 12, and the other direction's by 0.13 eV on average (6% of the mean value), and by over 0.1 eV in 3 of 11. One ordered boundary or interface at 0 K isn't a real one, which is more disordered and has many routes.", "lab_check": "This sort missed its lab check, of activation energies along wires' interfaces. Differences between liners or caps were off by 0.39 eV, or 128% of their measured size. Real liners and caps are often amorphous, and ours are crystals.", "clean_interface": {"method": "r²SCAN", "surface_cells_of_wire_and_partner": [9, 1], "angle_between_their_shortest_lattice_vectors_deg": 0.0, "wire_strain_percent": 0, "partner_principal_strains_percent": [-0.3, -0.3], "wire_thickness_A": 14.0, "partner_thickness_A": 11.8, "wire_atoms_in_a_full_layer": 9, "wire_atoms_added_at_the_interface": -3, "wires_outer_layers": [{"atoms": 6, "spacing_from_the_partners_first_layer_A": 1.36}], "pairs_across_the_interface": {"Cu-N": {"shortest_A": 2.0, "within_2.44_A": {"pairs_per_nm2": 12.0, "mean_A": 2.01}}, "Cu-Si": {"shortest_A": 2.43, "within_2.92_A": {"pairs_per_nm2": 12.0, "mean_A": 2.51}}}, "work_of_parting_one_layer_within_the_wire_J_m2": 2.68, "found_by": "learned potentials' searches over translations and the number of the wire's atoms, with the lowest forms relaxed in r²SCAN. The orientation and termination were chosen, and the interface was kept sharp."}, "doubts": ["Some of these results are doubtful; see the notes after them."], "in_the_perfect_crystal": [{"defect": "Cl on a site", "searched": {"PET-MAD": {"starts": 5, "forms": 1}, "r²SCAN": {"forms": 1}}, "forms": [{"form": "A", "Cl": {"neighbours_A": {"Cu": [2.6, 2.6, 2.61, 2.61, 2.61, 2.61, 2.61, 2.62, 2.62, 2.62, 2.62, 2.62]}, "next_atom_beyond_those_A": 3.58, "Voronoi_volume_A3": 12.6, "from_the_nearest_Cu_site_A": 0.01, "Bader_charge_e": -0.61}, "over_the_lowest_form_eV": {"r²SCAN": 0.0}}], "lowest_form_over_the_lowest_state_of_Cl_here_eV": {"r²SCAN": 0.0, "PBEsol": 0.0, "RPBE": 0.0}}, {"defect": "Cl in place of Cu, with one Cu vacancy", "searched": {"PET-MAD": {"starts": 20, "forms": 5, "paths": 17}, "r²SCAN": {"forms": 2, "paths": 1, "further_tops_looked_at": 3}}, "forms": [{"form": "A", "Cl": {"neighbours_A": {"Cu": [2.33, 2.33, 2.33, 2.33]}, "next_atom_beyond_those_A": 2.82, "Voronoi_volume_A3": 15.1, "from_the_nearest_Cu_site_A": 1.17, "Bader_charge_e": -0.59}, "emptiest_Cu_site_before_it_was_emptied": {"neighbours_A": {"Cu": [2.53, 2.53, 2.53, 2.53, 2.53, 2.53, 2.53, 2.53, 2.53, 2.53, 2.53, 2.53]}, "next_atom_beyond_those_A": 3.58, "Voronoi_volume_A3": 11.4}, "nearest_atom_to_that_site_now_A": 1.36, "Cl_to_that_A": 1.36, "over_the_lowest_form_eV": {"r²SCAN": 0.0}}, {"form": "B", "Cl": {"neighbours_A": {"Cu": [2.58, 2.58, 2.59, 2.59, 2.6, 2.6, 2.61, 2.62, 2.63, 2.63, 2.67, 2.68]}, "next_atom_beyond_those_A": 3.56, "Voronoi_volume_A3": 12.6, "from_the_nearest_Cu_site_A": 0.04, "Bader_charge_e": -0.61}, "emptiest_Cu_site_before_it_was_emptied": {"neighbours_A": {"Cu": [2.53, 2.53, 2.53, 2.53, 2.53, 2.53, 2.53, 2.53, 2.53, 2.53, 2.53, 2.53]}, "next_atom_beyond_those_A": 3.58, "Voronoi_volume_A3": 11.4}, "nearest_atom_to_that_site_now_A": 2.43, "Cl_to_that_A": 4.42, "over_the_lowest_form_eV": {"r²SCAN": 0.86}}], "lowest_form_over_the_lowest_state_of_Cl_here_eV": {"r²SCAN": 0.28, "PBEsol": 0.48, "RPBE": 0.24}, "main_hops": [{"hop": 1, "between_forms": ["A", "B"], "atoms_that_move_A": [["Cu", 2.44], ["Cl", 1.21]], "Cl_at_the_top": {"neighbours_A": {"Cu": [2.37, 2.4, 2.42, 2.52, 2.59, 2.71, 2.75, 2.82, 2.86, 2.86, 2.94]}, "next_atom_beyond_those_A": 3.04, "Voronoi_volume_A3": 13.3, "Bader_charge_e": -0.6}, "top_over_its_two_ends_eV": {"r²SCAN": [1.16, 0.3]}, "top_over_the_lowest_form_eV": {"r²SCAN": 1.16}}], "lowest_route_in_any_direction": {"hops_in_a_repeat": 7, "repeat_A": 2.53, "highest_hop": 1, "migration_barrier_eV": {"r²SCAN": 1.16, "PBEsol": 1.12, "RPBE": 1.01}}}, {"defect": "Cl as an interstitial, or on a site beside an interstitial Cu atom", "not_calculated": "The learned potential put this defect's forms, and any routes that it found, over 1 eV above another's."}], "at_the_interface": [{"defect": "Cl on a site", "searched": {"PET-MAD": {"starts": 21, "forms": 5}, "r²SCAN": {"forms": 2}}, "forms": [{"form": "A", "Cl": {"height_A": -0.77, "neighbours_A": {"Si": [2.13], "Cu": [2.28, 2.32]}, "next_atom_beyond_those_A": 2.75, "Voronoi_volume_A3": 15.8, "from_the_nearest_Cu_site_A": 1.02, "Bader_charge_e": -0.75}, "over_the_lowest_form_eV": {"r²SCAN": 0.0}}, {"form": "B", "Cl": {"height_A": -2.22, "neighbours_A": {"Cu": [2.27, 2.3]}, "next_atom_beyond_those_A": 2.56, "Voronoi_volume_A3": 15.2, "from_the_nearest_Cu_site_A": 0.76, "Bader_charge_e": -0.6}, "over_the_lowest_form_eV": {"r²SCAN": 0.06}}], "lowest_form_over_the_lowest_state_of_Cl_here_eV": {"r²SCAN": 0.17, "PBEsol": 0.0, "RPBE": 0.12}}, {"defect": "Cl in place of Cu, with one Cu vacancy", "searched": {"PET-MAD": {"starts": 102, "forms": 58, "paths": 191}, "r²SCAN": {"forms": 12, "paths": 12, "further_tops_looked_at": 6}}, "forms": [{"form": "A", "Cl": {"height_A": -0.89, "neighbours_A": {"Si": [2.14], "Cu": [2.36, 2.47, 2.54]}, "next_atom_beyond_those_A": 2.89, "Voronoi_volume_A3": 16.8, "from_the_nearest_Cu_site_A": 1.35, "Bader_charge_e": -0.76}, "emptiest_Cu_site_before_it_was_emptied": {"height_A": -0.68, "neighbours_A": {"N": [2.0]}, "next_atom_beyond_those_A": 2.41, "Voronoi_volume_A3": 12.2}, "nearest_atom_to_that_site_now_A": 1.44, "Cl_to_that_A": 1.44, "over_the_lowest_form_eV": {"r²SCAN": 0.0}}, {"form": "B", "Cl": {"height_A": -0.86, "neighbours_A": {"Si": [2.14], "Cu": [2.38, 2.41, 2.61, 2.64]}, "next_atom_beyond_those_A": 2.86, "Voronoi_volume_A3": 16.6, "from_the_nearest_Cu_site_A": 1.2, "Bader_charge_e": -0.76}, "emptiest_Cu_site_before_it_was_emptied": {"height_A": -0.68, "neighbours_A": {"N": [2.01]}, "next_atom_beyond_those_A": 2.46, "Voronoi_volume_A3": 12.8}, "nearest_atom_to_that_site_now_A": 1.75, "Cl_to_that_A": 2.97, "host_atoms_well_off_their_sites": 1, "over_the_lowest_form_eV": {"r²SCAN": 0.73}}, {"form": "C", "Cl": {"height_A": -2.16, "neighbours_A": {"Cu": [2.39, 2.49, 2.52, 2.75, 2.77, 2.87, 3.0], "N": [3.01]}, "next_atom_beyond_those_A": 3.05, "Voronoi_volume_A3": 16.8, "from_the_nearest_Cu_site_A": 0.64, "Bader_charge_e": -0.59}, "emptiest_Cu_site_before_it_was_emptied": {"height_A": -0.68, "neighbours_A": {"N": [2.01]}, "next_atom_beyond_those_A": 2.46, "Voronoi_volume_A3": 12.8}, "nearest_atom_to_that_site_now_A": 2.11, "Cl_to_that_A": 2.16, "over_the_lowest_form_eV": {"r²SCAN": 0.73}}, {"form": "D", "Cl": {"height_A": -2.37, "neighbours_A": {"Cu": [2.34, 2.39, 2.5]}, "next_atom_beyond_those_A": 2.78, "Voronoi_volume_A3": 16.1, "from_the_nearest_Cu_site_A": 0.56, "Bader_charge_e": -0.61}, "emptiest_Cu_site_before_it_was_emptied": {"height_A": -2.71, "neighbours_A": {"Cu": [2.5, 2.5, 2.51, 2.51, 2.52, 2.53, 2.53, 2.54, 2.54, 2.55, 2.55, 2.56]}, "next_atom_beyond_those_A": 3.55, "Voronoi_volume_A3": 11.4}, "nearest_atom_to_that_site_now_A": 2.1, "Cl_to_that_A": 2.65, "over_the_lowest_form_eV": {"r²SCAN": 1.07}}, {"form": "E", "Cl": {"height_A": -1.02, "neighbours_A": {"Cu": [2.28, 2.29, 2.35]}, "next_atom_beyond_those_A": 2.63, "Voronoi_volume_A3": 15.6, "from_the_nearest_Cu_site_A": 0.85, "Bader_charge_e": -0.55}, "emptiest_Cu_site_before_it_was_emptied": {"height_A": -0.68, "neighbours_A": {"N": [2.01]}, "next_atom_beyond_those_A": 2.46, "Voronoi_volume_A3": 12.8}, "nearest_atom_to_that_site_now_A": 2.01, "Cl_to_that_A": 2.06, "over_the_lowest_form_eV": {"r²SCAN": 1.12}}], "lowest_form_over_the_lowest_state_of_Cl_here_eV": {"r²SCAN": 0.0, "PBEsol": 0.07, "RPBE": 0.0}, "main_hops": [{"hop": 1, "between_forms": ["B", "E"], "atoms_that_move_A": [["Cl", 2.56], ["Cu", 1.31]], "Cl_at_the_top": {"height_A": -1.01, "neighbours_A": {"Cu": [2.28, 2.31, 2.33, 2.55], "N": [2.73], "Si": [2.83]}, "next_atom_beyond_those_A": 2.92, "Voronoi_volume_A3": 15.6, "Bader_charge_e": -0.55}, "top_over_its_two_ends_eV": {"r²SCAN": [0.56, 0.17]}, "top_over_the_lowest_form_eV": {"r²SCAN": 1.29}}, {"hop": 2, "between_forms": ["one that isn't listed", "one that isn't listed"], "atoms_that_move_A": [["Cu", 2.24]], "Cu_at_the_top": {"height_A": -2.78, "neighbours_A": {"Cu": [2.32, 2.36, 2.38, 2.4, 2.48, 2.68, 2.75, 2.78]}, "next_atom_beyond_those_A": 3.12, "Voronoi_volume_A3": 14.4, "Bader_charge_e": 0.03}, "top_over_the_lowest_form_eV": {"r²SCAN": 1.5}}, {"hop": 3, "between_forms": ["D", "C"], "atoms_that_move_A": [["Cu", 2.56]], "Cu_at_the_top": {"height_A": -1.61, "neighbours_A": {"Cl": [2.3], "Cu": [2.33, 2.34, 2.41, 2.58, 2.67], "N": [2.69]}, "next_atom_beyond_those_A": 2.99, "Voronoi_volume_A3": 14.4, "Bader_charge_e": 0.27}, "top_over_its_two_ends_eV": {"r²SCAN": [0.54, 0.88]}, "top_over_the_lowest_form_eV": {"r²SCAN": 1.61}}], "lowest_route_along_[-101]": {"highest_hop": 3, "migration_barrier_eV": {"r²SCAN": 1.61, "PBEsol": 1.49, "RPBE": 1.59}}, "lowest_route_along_[1-21]": {"highest_hop": 3, "migration_barrier_eV": {"r²SCAN": 1.61, "PBEsol": 1.49, "RPBE": 1.59}}}, {"defect": "Cl as an interstitial, or on a site beside an interstitial Cu atom", "searched": {"PET-MAD": {"starts": 178, "forms": 37, "paths": 258}, "r²SCAN": {"forms": 8, "paths": 4, "further_tops_looked_at": 17}}, "forms": [{"form": "A", "Cl": {"height_A": -0.74, "neighbours_A": {"Si": [2.13], "Cu": [2.29, 2.35]}, "next_atom_beyond_those_A": 2.8, "Voronoi_volume_A3": 15.9, "from_the_nearest_Cu_site_A": 1.01, "Bader_charge_e": -0.76}, "Cu_atom_farthest_off_a_site": {"height_A": -1.2, "neighbours_A": {"N": [2.15], "Si": [2.23], "Cu": [2.29, 2.34, 2.42, 2.44, 2.59, 2.6, 2.66]}, "next_atom_beyond_those_A": 2.98, "Voronoi_volume_A3": 11.8, "from_the_nearest_Cu_site_A": 1.84}, "Cl_to_that_A": 3.33, "host_atoms_well_off_their_sites": 1, "over_the_lowest_form_eV": {"r²SCAN": 0.0}}, {"form": "B", "Cl": {"height_A": -1.0, "neighbours_A": {"Cu": [2.3, 2.39, 2.47, 2.48, 2.49]}, "next_atom_beyond_those_A": 2.79, "Voronoi_volume_A3": 14.6, "from_the_nearest_Cu_site_A": 0.72, "Bader_charge_e": -0.57}, "Cu_atom_farthest_off_a_site": {"height_A": -1.18, "neighbours_A": {"N": [1.95], "Cu": [2.32, 2.35, 2.36, 2.55, 2.59], "Si": [2.65, 2.65, 2.69]}, "next_atom_beyond_those_A": 3.24, "Voronoi_volume_A3": 13.1, "from_the_nearest_Cu_site_A": 2.11}, "Cl_to_that_A": 3.44, "host_atoms_well_off_their_sites": 1, "over_the_lowest_form_eV": {"r²SCAN": 0.52}}, {"form": "C", "Cl": {"height_A": -1.04, "neighbours_A": {"Cu": [2.27, 2.3, 2.41, 2.49, 2.72]}, "next_atom_beyond_those_A": 2.89, "Voronoi_volume_A3": 15.7, "from_the_nearest_Cu_site_A": 1.29, "Bader_charge_e": -0.56}, "Cu_atom_farthest_off_a_site": {"height_A": -1.16, "neighbours_A": {"N": [2.12], "Si": [2.22], "Cu": [2.28, 2.4, 2.43, 2.45, 2.58, 2.65]}, "next_atom_beyond_those_A": 3.0, "Voronoi_volume_A3": 12.5, "from_the_nearest_Cu_site_A": 1.83}, "Cl_to_that_A": 3.53, "host_atoms_well_off_their_sites": 2, "over_the_lowest_form_eV": {"r²SCAN": 1.35}}], "lowest_form_over_the_lowest_state_of_Cl_here_eV": {"r²SCAN": 0.61, "PBEsol": 0.62, "RPBE": 0.37}, "main_hops": [{"hop": 1, "between_forms": ["C", "B"], "atoms_that_move_A": [["Cu", 1.56], ["Cu", 1.03], ["Cl", 0.94]], "Cl_at_the_top": {"height_A": -1.04, "neighbours_A": {"Cu": [2.27, 2.3, 2.41, 2.49, 2.72]}, "next_atom_beyond_those_A": 2.89, "Voronoi_volume_A3": 15.7, "Bader_charge_e": -0.56}, "top": "Its higher end, as no barrier was found between the two.", "top_over_its_two_ends_eV": {"r²SCAN": [0.0, 0.83]}, "top_over_the_lowest_form_eV": {"r²SCAN": 1.35}}, {"hop": 2, "between_forms": ["C", "B"], "atoms_that_move_A": [["Cu", 2.5], ["Cu", 1.81], ["Cu", 1.6], ["Cl", 1.3]], "Cl_at_the_top": {"height_A": -1.04, "neighbours_A": {"Cu": [2.27, 2.3, 2.41, 2.49, 2.72]}, "next_atom_beyond_those_A": 2.89, "Voronoi_volume_A3": 15.7, "Bader_charge_e": -0.56}, "top": "Its higher end, as no barrier was found between the two.", "top_over_its_two_ends_eV": {"r²SCAN": [0.0, 0.83]}, "top_over_the_lowest_form_eV": {"r²SCAN": 1.35}}], "lowest_route_along_[-101]": {"hops_in_a_repeat": 8, "repeat_A": {"[-101]": 3.79, "[1-21]": 6.57}, "highest_hop": 2, "migration_barrier_eV": {"r²SCAN": 1.35, "PBEsol": 1.4, "RPBE": 1.12}}, "lowest_route_along_[1-21]": {"hops_in_a_repeat": 8, "repeat_A": {"[-101]": 3.79, "[1-21]": 6.57}, "highest_hop": 2, "migration_barrier_eV": {"r²SCAN": 1.35, "PBEsol": 1.4, "RPBE": 1.12}}}], "result": {"in the perfect crystal": {"carried_in_r²SCAN_by": "Cl in place of Cu, with one Cu vacancy", "activation_energy_eV": {"r²SCAN": 1.44, "PBEsol": 1.6, "RPBE": 1.25}}, "along [-101]": {"carried_in_r²SCAN_by": "Cl in place of Cu, with one Cu vacancy", "activation_energy_eV": {"r²SCAN": 1.61, "PBEsol": 1.55, "RPBE": 1.49}}, "along [1-21]": {"carried_in_r²SCAN_by": "Cl in place of Cu, with one Cu vacancy", "activation_energy_eV": {"r²SCAN": 1.61, "PBEsol": 1.55, "RPBE": 1.49}}, "segregation_energy_eV_negative_if_bound": {"r²SCAN": -1.77, "PBEsol": -1.4, "RPBE": -1.78}, "easiest_top_over_the_lowest_state_in_the_perfect_crystal_eV": {"r²SCAN": -0.16, "PBEsol": 0.15, "RPBE": -0.29}, "easiest_direction_less_the_perfect_crystal_eV": {"r²SCAN": 0.17, "PBEsol": -0.05, "RPBE": 0.24}, "agreement": "In r²SCAN and RPBE the activation energy is higher along the interface. In PBEsol the difference is within 0.05 eV of zero. They span 0.29 eV, or 121% of the largest.", "with_the_segregation_energy_counted": {"about": "That difference plus the segregation energy is the change in the activation energy of the flux of Cl, while it's dilute and in equilibrium with the perfect crystal. A strongly bound one soon fills its sites, and then gains less.", "easiest_direction_less_the_perfect_crystal_eV": {"r²SCAN": -1.6, "PBEsol": -1.44, "RPBE": -1.54}, "agreement": "The methods agree on the sign. In r²SCAN, PBEsol and RPBE that flux has a lower activation energy along the interface. They span 0.16 eV, or 10% of the largest."}, "log10_rates": {"about": "The common logarithm of (kT/h) exp(−E/kT), per second, with that activation energy as E. The prefactor is assumed, and entropies and correlation are left out, so it may be off by a few powers of ten.", "at_100_C": {"easiest direction": {"r²SCAN": -8.9, "PBEsol": -8.0, "RPBE": -7.2, "spread": 1.7}, "perfect crystal": {"r²SCAN": -6.6, "PBEsol": -8.7, "RPBE": -4.0, "spread": 4.7}}, "at_400_C": {"easiest direction": {"r²SCAN": 1.1, "PBEsol": 1.5, "RPBE": 2.0, "spread": 0.9}, "perfect crystal": {"r²SCAN": 2.4, "PBEsol": 1.2, "RPBE": 3.8, "spread": 2.6}}}}, "structures": {"of": "Cl in place of Cu, with one Cu vacancy, at the interface, relaxed in r²SCAN", "cell_A": [[7.5849, 0.0, 0.0], [-3.7924, 6.5687, 0.0], [0.0, 0.0, 25.8632]], "interface_at_z_A": 12.93, "symbols": "Si Si Si N N N N Si Si Si N N N N Cu Cu Cu Cu Cu Cu Cu Cu Cu Si Si Si N N N N Si Si Si N N N N Si Si Si N N N N Si Si Si N N N N Si Si Si N N N N Si Si Si N N N N Cu Cu Cu Cu Cu Cu Cu Cu Cu Cu Cu Cu Cu Cu Cu Cu Cu Cu Cu Cu Cu Cu Cu Cu Cu Cu Cu Cu Cu Cu Cu Cu Cu Cu Cu Cu Cu Cu Cu Cu Cu Cu Cu Cu Cu Cu Cu Cu Cu Cl", "lowest_form_A": [[0.22, 2.67, 22.4], [1.38, 5.42, 22.4], [-1.58, 5.06, 22.4], [0.01, 4.39, 22.44], [6.22, 1.98, 22.35], [2.78, 4.4, 22.35], [2.4, 0.21, 22.35], [3.6, 3.95, 23.8], [2.38, 1.15, 23.8], [5.42, 1.49, 23.8], [3.8, 2.2, 23.8], [-2.41, 4.61, 23.84], [1.02, 2.18, 23.84], [1.41, 6.37, 23.84], [2.53, 3.04, 25.83], [1.3, 5.21, 25.47], [3.7, 0.68, 25.83], [5.16, 2.87, 25.83], [3.75, 5.14, 25.85], [6.37, 0.77, 25.85], [0.07, 2.86, 25.47], [-1.35, 5.09, 25.47], [1.28, 0.68, 25.85], [0.15, 2.75, 13.77], [1.34, 5.49, 13.68], [-1.67, 5.09, 13.64], [-0.04, 4.42, 13.54], [6.23, 1.98, 13.63], [2.74, 4.54, 13.7], [2.44, 0.17, 13.66], [3.56, 3.96, 15.07], [2.42, 1.16, 15.04], [5.35, 1.55, 15.08], [3.77, 2.24, 14.98], [-2.42, 4.6, 15.13], [1.02, 2.21, 15.12], [1.34, 6.41, 15.15], [0.19, 2.69, 16.58], [1.38, 5.44, 16.57], [-1.59, 5.09, 16.56], [-0.0, 4.4, 16.54], [6.2, 1.98, 16.55], [2.78, 4.42, 16.56], [2.37, 0.25, 16.55], [3.59, 3.93, 18.0], [2.41, 1.18, 18.0], [5.37, 1.53, 18.01], [3.79, 2.21, 17.99], [-2.41, 4.63, 18.02], [1.0, 2.19, 18.02], [1.4, 6.38, 18.03], [0.2, 2.68, 19.48], [1.39, 5.43, 19.48], [-1.58, 5.08, 19.47], [0.0, 4.39, 19.48], [6.2, 1.98, 19.46], [2.79, 4.41, 19.46], [2.39, 0.23, 19.46], [3.6, 3.92, 20.91], [2.41, 1.17, 20.91], [5.38, 1.51, 20.91], [3.8, 2.2, 20.93], [-2.4, 4.62, 20.93], [1.01, 2.19, 20.93], [1.41, 6.36, 20.93], [3.8, 2.18, 1.98], [2.5, 4.4, 1.96], [1.27, 6.54, 1.94], [-1.21, 2.2, 1.96], [-2.5, 4.36, 1.94], [0.01, -0.01, 2.0], [1.27, 2.19, 1.94], [0.01, 4.37, 1.67], [-1.26, 6.51, 1.96], [5.08, 1.43, 4.0], [3.8, 3.63, 4.0], [2.53, 5.82, 4.02], [0.02, 1.44, 4.02], [-1.24, 3.64, 3.97], [-2.51, 5.81, 4.01], [2.54, 1.42, 4.0], [1.26, 3.63, 3.97], [0.02, 5.79, 3.96], [0.02, 2.88, 6.06], [-1.24, 5.06, 6.04], [1.28, 0.69, 6.06], [2.54, 2.88, 6.04], [1.28, 5.06, 6.05], [3.81, 0.68, 6.04], [5.08, 2.88, 6.04], [3.81, 5.08, 6.07], [6.34, 0.69, 6.07], [1.28, 2.13, 8.1], [0.02, 4.33, 8.11], [2.54, -0.08, 8.1], [3.82, 2.15, 8.09], [2.56, 4.32, 8.12], [5.08, -0.05, 8.1], [6.34, 2.13, 8.13], [-2.51, 4.33, 8.08], [0.03, -0.06, 8.15], [2.6, 1.36, 10.06], [1.29, 3.63, 10.09], [0.03, 5.77, 10.15], [5.04, 1.4, 10.21], [3.85, 3.59, 10.17], [2.54, 5.77, 10.2], [-0.02, 1.36, 10.18], [-1.25, 3.6, 10.13], [-2.49, 5.76, 10.25], [6.13, 0.54, 12.21], [5.19, 2.98, 12.22], [3.87, 5.01, 12.22], [3.7, 0.54, 12.21], [1.32, 2.29, 12.04]], "top_of_the_easiest_route_A": [[0.22, 2.67, 22.4], [1.38, 5.42, 22.4], [-1.58, 5.06, 22.4], [0.01, 4.39, 22.44], [6.22, 1.98, 22.35], [2.78, 4.4, 22.35], [2.4, 0.21, 22.35], [3.6, 3.95, 23.8], [2.38, 1.15, 23.8], [5.42, 1.49, 23.8], [3.8, 2.2, 23.8], [-2.41, 4.61, 23.84], [1.02, 2.18, 23.84], [1.41, 6.37, 23.84], [2.53, 3.04, 25.83], [1.3, 5.21, 25.47], [3.7, 0.68, 25.83], [5.16, 2.87, 25.83], [3.75, 5.14, 25.85], [6.37, 0.77, 25.85], [0.07, 2.86, 25.47], [-1.35, 5.09, 25.47], [1.28, 0.68, 25.85], [0.3, 2.63, 13.64], [1.46, 5.49, 13.62], [-1.52, 5.02, 13.65], [0.1, 4.38, 13.5], [6.27, 2.06, 13.73], [2.83, 4.47, 13.64], [2.47, 0.17, 13.64], [3.63, 3.94, 15.06], [2.46, 1.15, 15.08], [5.41, 1.53, 15.12], [3.83, 2.21, 15.0], [-2.35, 4.6, 15.13], [1.08, 2.18, 15.13], [1.42, 6.38, 15.13], [0.24, 2.67, 16.57], [1.43, 5.41, 16.56], [-1.54, 5.07, 16.57], [0.04, 4.38, 16.54], [6.24, 1.97, 16.58], [2.83, 4.41, 16.54], [2.43, 0.22, 16.56], [3.62, 3.91, 18.0], [2.44, 1.17, 18.01], [5.41, 1.51, 18.02], [3.82, 2.2, 18.0], [-2.38, 4.62, 18.02], [1.04, 2.18, 18.02], [1.44, 6.36, 18.02], [0.22, 2.67, 19.48], [1.41, 5.41, 19.47], [-1.56, 5.07, 19.48], [0.02, 4.38, 19.48], [6.23, 1.96, 19.47], [2.81, 4.4, 19.45], [2.41, 0.22, 19.46], [3.61, 3.91, 20.91], [2.42, 1.17, 20.91], [5.39, 1.5, 20.91], [3.81, 2.2, 20.93], [-2.4, 4.62, 20.93], [1.02, 2.19, 20.93], [1.42, 6.36, 20.93], [3.76, 2.21, 1.98], [2.45, 4.42, 1.95], [1.22, 6.57, 1.94], [-1.26, 2.22, 1.97], [-2.55, 4.39, 1.95], [-0.03, 0.01, 2.0], [1.22, 2.22, 1.93], [-0.04, 4.39, 1.67], [-1.3, 6.54, 1.96], [4.99, 1.48, 4.0], [3.71, 3.68, 4.01], [2.44, 5.86, 4.02], [-0.07, 1.49, 4.02], [-1.32, 3.68, 3.97], [-2.6, 5.85, 4.01], [2.45, 1.48, 4.0], [1.17, 3.68, 3.97], [-0.07, 5.84, 3.97], [-0.12, 2.94, 6.06], [-1.38, 5.13, 6.03], [1.14, 0.75, 6.05], [2.41, 2.95, 6.06], [1.13, 5.14, 6.07], [3.68, 0.76, 6.05], [4.94, 2.95, 6.05], [3.67, 5.15, 6.06], [6.2, 0.77, 6.07], [1.12, 2.21, 8.08], [-0.2, 4.38, 8.09], [2.38, 0.0, 8.07], [3.65, 2.24, 8.12], [2.38, 4.43, 8.11], [4.91, 0.04, 8.13], [6.16, 2.23, 8.15], [-2.72, 4.43, 8.09], [-0.16, 0.05, 8.14], [2.4, 1.35, 10.06], [-0.2, 5.84, 10.14], [4.87, 1.52, 10.24], [2.42, 5.94, 10.24], [-0.15, 1.55, 10.22], [-1.71, 3.73, 10.14], [-2.71, 5.9, 10.17], [3.19, 3.15, 11.32], [6.31, 0.67, 12.29], [5.27, 3.02, 12.35], [4.04, 5.2, 12.29], [1.25, 0.96, 12.22], [3.81, 0.72, 12.24], [1.15, 3.98, 10.67]]}, "notes_on_the_results": {"doubts": ["For Cl as an interstitial, or on a site beside an interstitial Cu atom, at the interface: its highest hop along [-101] moves 4 atoms at once, by 7.2 Å in all, in a cell only 7.6 Å wide, so its barrier may depend on that width.", "For Cl as an interstitial, or on a site beside an interstitial Cu atom, at the interface: its highest hop along [1-21] moves 4 atoms at once, by 7.2 Å in all, in a cell only 7.6 Å wide, so its barrier may depend on that width."]}, "run_times": ["search for forms and paths on the learned potential PET-MAD, 25 runs (107 to 117 atoms): 2 to 2,142 s each on 8 vCPUs (AMD EPYC, Intel Xeon).", "search for forms and paths on the learned potential PET-MAD, 2 runs (115 to 117 atoms): 1,660 to 2,024 s each on 16 vCPUs (AMD EPYC).", "r²SCAN relaxations of forms, paths and saddles in the DFT code, 58 runs (107 to 117 atoms): 99 to 3,157 s each on 8 vCPUs (AMD EPYC, Intel Xeon).", "r²SCAN single point, with a search for lower electronic states, in the DFT code, 18 runs (107 to 117 atoms): 31 to 47 s each on one H100.", "PBEsol stresses of the perfect crystal, for its lattice, in the DFT code (1 atoms): 4 s on 16 vCPUs (AMD EPYC).", "PBEsol single point, with a search for lower electronic states, in the DFT code, 2 runs (116 atoms): 259 to 713 s each on 16 vCPUs (AMD EPYC, Intel Xeon).", "RPBE stresses of the perfect crystal, for its lattice, in the DFT code (1 atoms): 5 s on 16 vCPUs (AMD EPYC).", "RPBE single point, with a search for lower electronic states, in the DFT code, 2 runs (116 atoms): 320 to 342 s each on 16 vCPUs (Intel Xeon 6975P-C).", "PBEsol single point, with a search for lower electronic states, in the DFT code, 8 runs (107 to 117 atoms): 19 to 26 s each on one H100.", "RPBE single point, with a search for lower electronic states, in the DFT code, 8 runs (107 to 117 atoms): 19 to 30 s each on one H100.", "r²SCAN single point, with a search for lower electronic states, in the DFT code (116 atoms): 39 s on one H200.", "PBEsol single point, with a search for lower electronic states, in the DFT code (116 atoms): 24 s on one H200.", "RPBE single point, with a search for lower electronic states, in the DFT code (116 atoms): 19 s on one H200."]}